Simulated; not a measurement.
{"material": "P6₄22 TaSi₂(0001) on P6₃mc CdSe(10-10)", "family": "metals on semiconductors and insulators", "design": {"substrate": "CdSe", "film": "TaSi2", "fit": 1}, "method": "One abrupt interface between two stoichiometric slabs in vacuum, at 0 K, with the film strained to the substrate. Each crystal was relaxed beforehand in r²SCAN+rVV10 in VASP. The learned potential PET-MAD ranked its faces and endings, and with D3 chose the arrangement, and but for a ferromagnet set the film's thinning and inner displacements and each slab's far face, which DFT holds as they are. r²SCAN+rVV10 in our DFT code (PAW, 480 eV, dipole correction) relaxed up to 6 Å on each side of the interface, and the same atoms of each slab alone, for up to three pairs of endings. The values are those of the pair with the highest work of separation less what its two cuts cost in the potential. Band edges are those of the unstrained bulk crystals in HSE06, plus any spin–orbit shift from r²SCAN in VASP, lined up by the atoms' potentials in each slab's middle, and followed to the interface along any field there.", "check_against_measurements": {"summary": "The barriers were compared with published measurements on 249 pairs, whatever face was measured and with a pair's two barriers related by its measured gap, and were 0.45 eV off for electrons and 0.53 for holes (root mean square), with the largest misses on wide gaps. Their differences between two substrates under one metal beat predicting none, though for electrons only narrowly without the gaps of over 5 eV, but those between two metals on one substrate didn't: they were 0.44 eV off against 0.38, though 70% of those measured at 0.2 eV or more had the right sign. The works were compared with those of 62 pairs, mostly from liquid drops on ceramics or glass and then raised by 28% (the median by which the solid metals' calculated surface energies exceed their liquids' measured surface tensions), and were 0.76 J/m² too high on average, most of all on nitrides, SiC and diamond, and their differences were worse than predicting none (1.04 against 0.54 J/m²). The dipole is unchecked. Where two metals' barriers were calculated to differ by 0.65 eV or more, the measured difference was typically a third of that, so a ranking of metals is the calculation's, and may not hold in real contacts. The 25 electron barriers that were calculated at 0.6 eV or less, with 1.5 eV or more for holes, were 0.5 eV too low on average. About a fifth of the library was added after this comparison: most of its magnets, ordered alloys and semimetals, every crystal of over 24 atoms, and those with Pr, Nd or a noble gas. Eleven electron barriers with those metals, seven of them Cr's, were then 0.77 eV off, or 0.43 without Cr on BN, which was 2.2 eV too low. Three more were stopped unfinished.", "properties": {"electron barrier": {"bar": "missed, with an error in a change of substrate of 0.63 eV, against a bar of 0.40 and 1.31 for predicting no change", "least_change_taken_as_resolved": "0.65 eV"}, "hole barrier": {"bar": "missed, with an error in a change of substrate of 0.80 eV, against a bar of 0.40 and 1.71 for predicting no change", "least_change_taken_as_resolved": "0.8 eV"}}, "failed": {"a barrier's change between two metals on one substrate": "an error of 0.44 eV, against a bar of 0.40 and 0.38 for predicting no change", "work of separation": "an error in a change of 1.04 J/m², against a bar of 0.45 and 0.54 for predicting no change"}}, "known_limit": "Against measurements of liquid metals on crystals with a gap, this method's works of separation did worse than predicting no change. They are those of ideal, clean faces, and can be many times the measured ones, above all on diamond, SiC and nitrides.", "warnings": ["Nothing tests whether the two crystals would react, or whether this interface could be grown. Other faces, endings or oxygen contents can give very different values."], "caution": "Some of these results are doubtful; see the notes after them.", "substrate": {"formula": "CdSe", "space_group": "P6_3mc", "lattice_lengths_A": [4.328, 4.328, 7.049], "face": "(10-10)", "cells_in_the_ending": 1, "outer_planes_before_relaxing": "CdSe, CdSe at 1.2 Å", "hse06_gap_eV": 1.46, "spin_orbit_coupling_included": true, "bare_ionisation_energy_eV": 6.22, "bare_electron_affinity_eV": 4.77}, "film": {"formula": "TaSi2", "space_group": "P6_422", "lattice_lengths_A": [4.767, 4.767, 6.553], "face": "(0001)", "cells_in_the_ending": 1, "outer_planes_before_relaxing": "TaSi₂, TaSi₂ at 2.2 Å", "bare_work_function_eV": 4.28}, "fit": "3 cells of TaSi₂(0001) on 2 of CdSe(10-10), with [01-10] along [1-21-3], in 61.0 Å² and 102 atoms; the film is strained by +4.8% and −1.4% in the plane and −0.5% along its normal", "values": {"electron_barrier_eV": 0.12, "hole_barrier_eV": 1.34, "work_of_separation_J_per_m2": 1.27, "shortest_distance_across_A": 2.63, "interface_dipole_eV": -0.6}, "standard_errors": {"electron_barrier_eV": 0.2, "hole_barrier_eV": 0.2}, "definitions": {"electron_barrier_eV": "The substrate's conduction edge less the Fermi level.", "hole_barrier_eV": "The Fermi level less the substrate's valence edge.", "work_of_separation_J_per_m2": "The energy to part the interface into two relaxed slabs, with the film still strained.", "shortest_distance_across_A": "The shortest distance between an atom of the substrate and one of the film.", "interface_dipole_eV": "How far joining raises the film's levels against the substrate's, from where a common vacuum level puts them.", "standard_errors": "Rough allowances for tied endings, a field in a slab or charge in r²SCAN's bands. They aren't statistical, and leave out the method's own error."}, "search": ["the learned potential PET-MAD, with D3's dispersion, relaxed 32 placings, and has a work of separation of 1.43 J/m² for this one", "CdSe ends, before relaxing and in one cell of its face, in CdSe, CdSe at 1.2 Å", "TaSi₂ ends, before relaxing and in one cell of its face, in TaSi₂, TaSi₂ at 2.2 Å"], "other_endings": [], "bonding": "shortest distance across 2.63 Å (Ta–Se, the film's atom first); contacts within 1.17 times their covalent radii and 0.7 Å of both atoms' shortest: Ta–Se 3.3 per nm² at 2.63–2.64 Å, Si–Cd 6.6 per nm² at 2.82–2.98 Å, Ta–Cd 3.3 per nm² at 2.88–3.19 Å", "structure": {"cell_A": [[4.328, 7.049, 0.0], [-4.328, 7.049, 0.0], [0.0, 0.0, 48.0]], "symbols": "Cd Se Cd Se Cd Se Cd Se Cd Se Cd Se Cd Se Cd Se Cd Se Cd Se Cd Se Cd Se Cd Se Cd Se Cd Se Cd Se Cd Se Cd Se Cd Se Cd Se Cd Se Cd Se Cd Se Cd Se Ta Si Si Ta Si Si Ta Si Si Ta Si Si Ta Si Si Ta Si Si Ta Si Si Ta Si Si Ta Si Si Ta Si Si Ta Si Si Ta Si Si Ta Si Si Ta Si Si Ta Si Si Ta Si Si Ta Si Si Ta Si Si", "substrate_atoms": 48, "positions_from_the_learned_potential_A": [[2.17, 6.54, 8.12], [2.16, 4.15, 7.28], [0.0, 3.52, 8.63], [0.0, 0.8, 8.75], [0.0, 14.05, 11.27], [-0.0, 11.4, 11.18], [-2.16, 10.57, 12.46], [-2.16, 7.92, 12.46], [2.16, 7.05, 14.96], [2.16, 4.39, 14.96], [0.0, 3.52, 16.21], [0.0, 0.87, 16.21], [-0.0, 14.1, 18.71], [-0.0, 11.44, 18.71], [-2.16, 10.57, 19.96], [-2.16, 7.92, 19.96], [2.16, 7.05, 22.46], [2.16, 4.39, 22.46], [0.01, 3.53, 23.69], [0.0, 0.88, 23.7], [-4.15, 7.03, 26.18], [0.13, 11.45, 26.19], [2.16, 4.09, 27.47], [-2.16, 8.36, 27.35], [-2.16, 6.54, 8.12], [-2.16, 4.15, 7.28], [0.0, 10.57, 8.63], [0.0, 7.85, 8.75], [0.0, 7.0, 11.27], [-0.0, 4.35, 11.18], [2.16, 10.57, 12.46], [2.16, 7.92, 12.46], [-2.16, 7.05, 14.96], [-2.16, 4.39, 14.96], [0.0, 10.57, 16.21], [0.0, 7.92, 16.21], [-0.0, 7.05, 18.71], [-0.0, 4.39, 18.71], [2.16, 10.57, 19.96], [2.16, 7.92, 19.96], [-2.16, 7.05, 22.46], [-2.16, 4.39, 22.46], [-0.01, 10.57, 23.69], [-0.01, 7.92, 23.71], [-0.2, 7.01, 26.19], [-0.15, 4.38, 26.2], [2.14, 10.19, 27.48], [2.15, 7.49, 27.36], [-0.0, 5.61, 40.64], [2.84, 5.64, 40.72], [-2.84, 5.58, 40.72], [-2.17, 6.78, 38.49], [-0.68, 4.39, 38.55], [0.68, 6.83, 38.55], [-2.17, 4.43, 36.41], [0.67, 4.4, 36.37], [-0.67, 6.82, 36.38], [0.01, 5.61, 34.21], [2.96, 5.62, 34.22], [-2.96, 5.61, 34.22], [-2.16, 6.78, 32.03], [-0.66, 4.4, 32.07], [0.69, 6.83, 32.05], [-2.16, 4.45, 30.05], [0.64, 4.45, 29.87], [-0.59, 6.71, 29.9], [-0.0, 0.91, 40.64], [-1.48, 7.99, 40.72], [1.48, 7.93, 40.72], [2.16, 9.13, 38.49], [3.65, 6.74, 38.55], [0.68, 2.13, 38.55], [2.16, 6.78, 36.41], [-3.66, 6.75, 36.37], [-0.67, 2.12, 36.38], [-0.0, 0.91, 34.2], [-1.37, 7.96, 34.22], [1.37, 7.97, 34.21], [2.16, 9.15, 32.01], [3.63, 6.74, 32.05], [0.69, 2.13, 32.05], [2.16, 6.79, 29.94], [-3.74, 6.75, 29.9], [-0.59, 2.11, 29.88], [-0.0, 10.31, 40.64], [-1.48, 3.29, 40.72], [1.48, 3.23, 40.72], [2.16, 4.43, 38.49], [-0.68, 9.09, 38.55], [0.68, 11.53, 38.55], [-2.17, 9.13, 36.41], [0.67, 9.09, 36.37], [-0.67, 11.52, 36.38], [-0.01, 10.31, 34.21], [-1.37, 3.26, 34.22], [1.37, 3.25, 34.22], [2.16, 4.44, 32.06], [-0.69, 9.09, 32.05], [0.67, 11.53, 32.07], [-2.17, 9.1, 29.93], [0.59, 9.18, 29.88], [-0.64, 11.48, 29.87]], "relaxed_positions_A": [[2.17, 6.54, 8.12], [2.16, 4.15, 7.28], [0.0, 3.52, 8.63], [0.0, 0.8, 8.75], [0.0, 14.05, 11.27], [-0.0, 11.4, 11.18], [-2.16, 10.57, 12.46], [-2.16, 7.92, 12.46], [2.16, 7.05, 14.96], [2.16, 4.39, 14.96], [0.0, 3.52, 16.21], [0.0, 0.87, 16.21], [0.0, 14.1, 18.71], [0.0, 11.44, 18.71], [-2.16, 10.57, 19.96], [-2.16, 7.92, 19.96], [2.16, 7.05, 22.46], [2.16, 4.39, 22.46], [0.01, 3.5, 23.67], [0.0, 0.86, 23.71], [-4.11, 7.0, 26.2], [0.17, 11.42, 26.17], [2.17, 4.18, 27.48], [-2.15, 8.37, 27.38], [-2.16, 6.54, 8.12], [-2.16, 4.15, 7.28], [0.0, 10.57, 8.63], [0.0, 7.85, 8.75], [0.0, 7.0, 11.27], [-0.0, 4.35, 11.18], [2.16, 10.57, 12.46], [2.16, 7.92, 12.46], [-2.16, 7.05, 14.96], [-2.16, 4.39, 14.96], [0.0, 10.57, 16.21], [0.0, 7.92, 16.21], [0.0, 7.05, 18.71], [0.0, 4.39, 18.71], [2.16, 10.57, 19.96], [2.16, 7.92, 19.96], [-2.16, 7.05, 22.46], [-2.16, 4.39, 22.46], [-0.01, 10.56, 23.69], [-0.01, 7.91, 23.71], [-0.23, 6.98, 26.18], [-0.14, 4.35, 26.16], [2.18, 10.15, 27.5], [2.15, 7.42, 27.36], [-0.0, 5.63, 40.69], [2.84, 5.66, 40.76], [-2.85, 5.6, 40.77], [-2.17, 6.8, 38.54], [-0.68, 4.41, 38.59], [0.68, 6.85, 38.59], [-2.17, 4.45, 36.46], [0.67, 4.41, 36.42], [-0.67, 6.84, 36.42], [0.01, 5.64, 34.24], [2.98, 5.64, 34.27], [-2.99, 5.62, 34.25], [-2.16, 6.78, 32.07], [-0.66, 4.4, 32.07], [0.71, 6.87, 32.04], [-2.17, 4.46, 30.05], [0.74, 4.44, 29.9], [-0.6, 6.62, 29.89], [-0.0, 0.93, 40.69], [-1.49, 8.01, 40.76], [1.48, 7.95, 40.77], [2.16, 9.15, 38.54], [3.65, 6.76, 38.59], [0.68, 2.15, 38.59], [2.16, 6.8, 36.46], [-3.66, 6.76, 36.42], [-0.67, 2.14, 36.42], [-0.0, 0.93, 34.24], [-1.36, 7.97, 34.25], [1.37, 7.99, 34.23], [2.15, 9.18, 32.0], [3.62, 6.75, 32.05], [0.72, 2.16, 32.06], [2.17, 6.73, 29.9], [-3.71, 6.69, 29.89], [-0.57, 2.23, 29.86], [-0.0, 10.33, 40.69], [-1.49, 3.31, 40.76], [1.48, 3.25, 40.77], [2.16, 4.45, 38.54], [-0.68, 9.1, 38.59], [0.68, 11.54, 38.59], [-2.17, 9.15, 36.46], [0.67, 9.11, 36.42], [-0.67, 11.54, 36.42], [-0.01, 10.32, 34.24], [-1.36, 3.27, 34.24], [1.34, 3.27, 34.27], [2.15, 4.47, 32.14], [-0.74, 9.09, 32.06], [0.65, 11.57, 32.08], [-2.18, 9.16, 29.9], [0.55, 9.34, 29.86], [-0.74, 11.49, 29.91]], "largest_force_eV_per_A": 0.07}, "notes_on_the_results": {"warnings": ["The Fermi level has reached r²SCAN's own conduction band, whose carriers hold it back, so the barriers are less sure. The edges are read just behind the relaxed atoms."]}, "run_times": ["structure search with the learned potential PET-MAD and D3 (102 atoms): 154 s on 16 vCPUs (AMD EPYC).", "r²SCAN+rVV10 potentials and edges of a bulk crystal in our DFT code (4 atoms): 6 s on 16 vCPUs (AMD EPYC).", "HSE06 band edges of a bulk crystal in our DFT code (4 atoms): 26 s on 16 vCPUs (Intel Xeon).", "r²SCAN+rVV10 relaxation of a slab in our DFT code, 3 runs (48 to 102 atoms): 27 to 287 s each on 16 vCPUs (AMD EPYC).", "r²SCAN+rVV10 single point of a slab in our DFT code, 3 runs (48 to 102 atoms): 25 to 179 s each on 16 vCPUs (AMD EPYC)."]}